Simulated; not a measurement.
{"property": "cleavage", "host": "GaN", "host_structure": "zinc-blende", "plane": "(1 1 1)", "series": ["The cleavage of zinc-blende GaN", "The cleavage of zinc-blende crystals on (1 1 1)"], "definition": "The work of separation is the energy to part the crystal at a cut, per unit area, and so is the sum of the two new faces' energies. The rigid one moves the two sides apart with no atom relaxed, and the traction is its slope with the opening. The cut is the one with the lowest relaxed work that was found in the plane's own cell, and the lowest work also counts any wider cell that was searched. Griffith's toughness is the stress intensity at which a sharp mode-I crack on this plane releases the lowest work, by anisotropic elasticity in plane strain. It is given as a range over the directions of the crack's front. It leaves out lattice trapping and plastic flow, so a ductile metal's real toughness is far higher. The z axis is the plane's normal, so a slab's upper face is (1 1 1).", "method": "r²SCAN in VASP 6.6.1 (a patched build), on 14 atoms that are 18.2 Å thick, in a cell of 3.19 × 3.19 Å at 60°, with about 12.5 Å of vacuum once they're apart. The learned potential PET-MAD ranked 3 cuts of the plane's own cell, and searched the lowest for other forms, in 62 relaxations from shakes and bursts of heat. It searched 1 doubled cell and the 2×2 one likewise, for reconstructions and stepped cuts, in 3540 more. r²SCAN then relaxed the starts that are listed, and every value and structure here is DFT's. No atom was added or removed, and a reconstruction of a longer period would be missed. Forms in which N or O pairs as in a molecule were left out, where there was any other. Proposed forms in which a layer peels off were left out, since in a metastable crystal they begin another phase. So were clean faces on which the search's heat or hard shakes had put an atom on another element's site, or sunk one metal below another, which takes diffusion. The slab's middle, with 4 of its atoms, was held as in the crystal. The rest was relaxed on 48 k-points, and the energy is on 144 k-points, with Gaussian smearing of 0.1 eV and, where its faces differ, a dipole correction. A relaxation had that only if the slab has a gap and its two vacuum levels differ by over 1 eV. The closed cell has the same points in the plane, and its cut was opened by lengthening its third vector, with fewer points along that as it opens. All values are from plane waves to 600 eV and the PAW datasets Ga_h and N_GW_new. Stresses were corrected for the basis's Pulay stress. Moments, parallel on each face, were tried on the atoms that lose bonds, in the rigid cut and in any low slab with a gap under 0.6 eV. A magnetic state is given if it's over 4 meV lower, so where moments are just setting in, a traction can be too high by a few per cent of the peak. PBEsol and r²SCAN+rVV10 repeated the key energies, and the traction at r²SCAN's peak, as single points on its structures, strained to their own lattices, but for r²SCAN+rVV10, which is on r²SCAN's. HSE06 repeated the relaxed work on the unstrained structures and 25 k-points, with r²SCAN's change to the finer mesh added. The other functionals had the starting moments of r²SCAN's magnetic states, and tried no others. Bader's charges are from critic2. Neighbours are listed out to 2.38 Å, or to 1.22 times the nearest one's distance if that is more, and gaps are those on the k-mesh. There is no spin–orbit coupling, zero-point motion or temperature.", "known_errors": "On the cases calculated so far, the main method missed its check against published measurements, most of them taken from abstracts or at second hand: Griffith's toughness was off by 31% (0.18 MPa√m) at the median of 37 measured planes of brittle crystals, and too low in 25, and the order was right in 92% of the pairs whose measurements differ by over 30%. The plane of lowest toughness was one that is seen to cleave most readily in 36 of 47 crystals. In a sample of planes, a finer k-mesh or a thicker slab moved the work by under 1%, but by 3% where a face reconstructs deeply. Single points in a second code, our DFT code, on the same structures gave most works within 2%, and all within about 4%. With dispersion a slab still attracts its images: twice the vacuum raised such functionals' works by up to 0.013 J/m², which is 3% of a layered crystal's. A harder search of the wider cells was then added wherever a wider form competes, except in metallic elements, but such a plane may have a still lower one. The traction is that of the cut of the lowest rigid work, and on the learned potential another cut's peak is over 10% lower in 4% of planes.", "doubts": ["Some of these results are doubtful; see the notes after them."], "rigid_work_of_separation_J_per_m2": {"r2SCAN": 6.67, "PBEsol": 6.54, "r2SCAN+rVV10": 7.01}, "relaxed_work_of_separation_J_per_m2": {"r2SCAN": 6.12, "PBEsol": 6.04, "r2SCAN+rVV10": 6.53, "HSE06": 6.27}, "relaxed_work_of_separation_in_a_wider_cell_J_per_m2": {"r2SCAN": 5.34, "PBEsol": 5.1, "r2SCAN+rVV10": 5.77, "HSE06": null}, "agreement_on_the_lowest_work": "The methods span 0.67 J/m², or 12% of their mean size.", "peak_traction_GPa": {"r2SCAN": 46.8, "PBEsol": 44.1, "r2SCAN+rVV10": 47.9}, "agreement_on_the_traction": "The methods span 3.8 GPa, or 8% of their mean size.", "opening_at_the_peak_r2SCAN_ang": 0.51, "Griffith_toughness_r2SCAN_MPa_sqrt_m": [1.28, 1.31], "stiffness_along_the_normal_r2SCAN_GPa": 408, "cut": {"bonds_broken_in_the_cell": "1 Ga–N of 1.95 Å", "outermost_atoms": "1 Ga on the upper face and 1 N on the lower", "gap_between_its_atomic_planes_ang": 1.95, "bonds_broken_per_nm2": 11.4, "rigid_work_per_broken_bond_r2SCAN_eV": 3.66}, "perfect_crystal_r2SCAN": {"space_group": "F-43m (216)", "conventional_cell_to_which_the_indices_refer": {"a_ang": 4.504}, "gap_eV": 2.13, "atoms": [{"element": "N", "neighbours_ang": "4 Ga at 1.950", "bader_charge_e": -1.61}, {"element": "Ga", "neighbours_ang": "4 N at 1.950", "bader_charge_e": 1.61}]}, "rigid_opening_r2SCAN": {"columns": ["opening_ang", "energy_J_per_m2", "traction_GPa", "gap_eV", "largest_moment_muB"], "rows": ["0 | 0.0 | 0.03 | 2.13 | –", "0.15 | 0.235 | 27.9 | 1.89 | –", "0.3 | 0.766 | 40.7 | 1.46 | –", "0.45 | 1.424 | 46.2 | 1.02 | –", "0.51 | 1.699 | 46.8 | 0.84 | –", "0.6 | 2.113 | 46.0 | 0.6 | –", "0.8 | 3.001 | 42.5 | 0.13 | –", "1.05 | 3.988 | 36.1 | 0.0 | –", "1.4 | 5.056 | 23.8 | 0.0 | 0.24", "1.9 | 5.919 | 12.1 | 0.0 | 0.38", "2.6 | 6.384 | 3.44 | 0.0 | 0.44", "3.6 | 6.527 | 0.46 | 0.0 | 0.46", "apart | 6.669 | – | 0.0 | 0.48"]}, "starts_on_the_coarser_mesh_r2SCAN": [{"start": "the rigid cut", "work_J_per_m2": 6.71}, {"start": "the potential's lowest", "work_J_per_m2": 6.63}, {"start": "a trial of moments", "work_J_per_m2": 6.16}, {"start": "a trial of moments", "work_J_per_m2": 6.12, "ended": "as the one given"}, {"start": "a shake of the best", "work_J_per_m2": 6.12}, {"start": "the potential's lowest", "cells": 4, "cut": "another, which is stepped", "work_J_per_m2": 5.6}, {"start": "a trial of moments", "cells": 4, "cut": "another, which is stepped", "work_J_per_m2": 5.6}, {"start": "the potential's lowest", "cells": 4, "cut": "another, which is stepped", "work_J_per_m2": 6.1}, {"start": "the potential's lowest", "cells": 4, "work_J_per_m2": 6.49}, {"start": "a trial of moments", "cells": 4, "work_J_per_m2": 6.19}, {"start": "GaP's lowest form", "cells": 4, "cut": "another, which is stepped", "work_J_per_m2": 5.34, "ended": "as the one given"}, {"start": "a shake of the best", "cells": 4, "cut": "another, which is stepped", "work_J_per_m2": 5.34}], "relaxed_slab_r2SCAN": {"slab_gap_eV": 0.0, "work_function_eV": {"upper_face": 4.31, "lower_face": 5.52}, "moment_muB_per_cell": 1.34, "outermost_atoms_of_the_upper_face": [{"element": "Ga", "depth_ang": 0.0, "moved_outwards_ang": 0.02, "moved_sideways_ang": 1.84, "neighbours_ang": "3 N at 1.951", "bader_charge_e": 1.21, "moment_muB": 0.13}, {"element": "N", "depth_ang": 0.65, "moved_outwards_ang": 0.02, "moved_sideways_ang": 0.0, "neighbours_ang": "3 Ga at 1.951, 1 Ga at 1.980", "bader_charge_e": -1.58, "moment_muB": 0.14}], "outermost_atoms_of_the_lower_face": [{"element": "N", "depth_ang": 0.0, "moved_outwards_ang": -0.2, "moved_sideways_ang": 1.84, "neighbours_ang": "3 Ga at 1.885", "bader_charge_e": -1.32, "moment_muB": 0.44}, {"element": "Ga", "depth_ang": 0.41, "moved_outwards_ang": 0.04, "moved_sideways_ang": 0.0, "neighbours_ang": "3 N at 1.885, 1 N at 2.017", "bader_charge_e": 1.66, "moment_muB": -0.01}, {"element": "N", "depth_ang": 2.43, "moved_outwards_ang": -0.03, "moved_sideways_ang": 0.0, "neighbours_ang": "3 Ga at 1.938, 1 Ga at 2.017", "bader_charge_e": -1.59, "moment_muB": 0.09}], "structure": {"cell_ang": [[3.185, 0.0, 0.0], [1.593, 2.758, 0.0], [0.0, 0.0, 28.8]], "atoms_ang": ["N 1.591 2.757 6.449", "Ga 3.184 1.838 6.862", "N 3.184 1.838 8.879", "Ga 4.776 2.757 9.491", "N 4.776 2.757 11.470", "Ga 6.369 3.677 12.101", "N 6.369 3.677 14.052", "Ga 7.961 4.596 14.702", "N 7.961 4.596 16.652", "Ga 9.554 5.516 17.286", "N 9.554 5.516 19.262", "Ga 11.146 6.435 19.892", "N 11.146 6.435 21.872", "Ga 12.739 5.516 22.524"]}}, "slab_in_the_wider_cell_r2SCAN": {"cell": "6.37 × 6.37 Å at 60°", "sort": "a stepped cut, which shares the atoms otherwise between the sides", "ionisation_energy_of_the_highest_filled_level_which_may_be_a_surface_state_eV": {"upper_face": 3.74, "lower_face": 4.13}, "outermost_atoms_of_the_upper_face": [{"element": "Ga", "depth_ang": 0.0, "neighbours_ang": "2 N at 1.845, 1 N at 1.921", "bader_charge_e": 1.48}, {"element": "N", "depth_ang": 0.28, "neighbours_ang": "2 Ga at 1.845, 1 Ga at 1.953", "bader_charge_e": -1.47}, {"element": "N", "depth_ang": 0.28, "neighbours_ang": "3 Ga at 1.921, 1 Ga at 2.066", "bader_charge_e": -1.58}, {"element": "Ga", "depth_ang": 2.24, "neighbours_ang": "3 N at 1.952, 1 N at 1.985", "bader_charge_e": 1.59}, {"element": "Ga", "depth_ang": 2.34, "neighbours_ang": "3 N at 1.930, 1 N at 2.066", "bader_charge_e": 1.58}], "outermost_atoms_of_the_lower_face": [{"element": "Ga", "depth_ang": 0.0, "neighbours_ang": "3 N at 1.963", "bader_charge_e": 1.35}, {"element": "N", "depth_ang": 0.95, "neighbours_ang": "1 Ga at 1.963, 3 Ga at 1.999", "bader_charge_e": -1.54}, {"element": "N", "depth_ang": 1.04, "neighbours_ang": "3 Ga at 1.852", "bader_charge_e": -1.56}, {"element": "Ga", "depth_ang": 1.31, "neighbours_ang": "3 N at 1.992, 1 N at 2.118", "bader_charge_e": 1.66}, {"element": "Ga", "depth_ang": 1.72, "neighbours_ang": "1 N at 1.852, 1 N at 1.932, 2 N at 2.002", "bader_charge_e": 1.58}], "structure": {"cell_ang": [[6.37, 0.0, 0.0], [3.185, 5.517, 0.0], [0.0, 0.0, 29.2]], "atoms_ang": ["Ga 1.592 2.758 6.195", "Ga 4.777 4.597 7.504", "Ga 6.269 1.781 7.914", "Ga 7.962 4.713 7.914", "N 1.592 1.039 7.143", "N 3.080 3.618 7.143", "N 4.777 0.919 7.236", "N 6.474 3.617 7.144", "Ga 3.284 1.781 7.913", "Ga 6.347 5.503 10.424", "Ga 7.962 2.758 10.452", "Ga 9.577 5.503 10.424", "N 3.179 1.841 9.841", "N 4.777 4.597 9.622", "N 6.375 1.841 9.842", "N 7.962 4.591 9.842", "Ga 4.777 2.783 10.424", "Ga 7.962 6.436 13.036", "Ga 9.555 3.677 13.036", "Ga 11.147 6.436 13.036", "N 4.777 2.758 12.386", "N 6.370 5.516 12.386", "N 7.962 2.758 12.386", "N 9.555 5.516 12.386", "Ga 6.370 3.677 13.036", "Ga 11.148 8.274 18.234", "Ga 12.740 5.517 18.234", "Ga 14.332 8.274 18.234", "N 7.961 4.596 17.588", "N 9.554 7.356 17.588", "N 11.148 4.596 17.588", "N 12.740 7.355 17.592", "Ga 9.555 5.516 18.251", "Ga 12.739 9.174 20.878", "Ga 14.315 6.446 20.878", "Ga 15.924 9.194 20.771", "N 9.555 5.516 20.181", "N 11.149 8.273 20.193", "N 12.740 5.519 20.193", "N 14.330 8.273 20.193", "Ga 11.164 6.446 20.878", "Ga 14.278 10.145 23.114", "Ga 15.924 7.293 23.115", "Ga 17.571 10.145 23.115", "N 11.171 6.450 22.831", "N 12.739 9.166 22.831", "N 14.307 6.450 22.830", "N 15.925 9.194 22.837", "Ga 9.555 7.355 15.637", "Ga 11.147 4.597 15.637", "Ga 12.740 7.355 15.637", "N 6.370 3.677 14.987", "N 7.962 6.436 14.987", "N 9.555 3.677 14.987", "N 11.147 6.436 14.987", "Ga 7.962 4.597 15.637"]}}, "notes_on_the_results": {"doubts": ["The narrow slab's relaxation reaches its held middle, whose bonds changed by up to 0.3% and whose forces reach 0.5 eV/Å. So a thicker slab may give a lower work.", "The narrow slab relaxed without the dipole correction, though its faces' levels differ by 1.2 eV. With it its ions would move a little, and those levels with them.", "The cut's two faces differ, and charge or a field can pass between them through so thin a slab. The work may then depend on its thickness. The rigid cut has no gap, as is usual for a polar cut, whose work may be much lower with a stepped cut in a larger cell than was searched.", "HSE06 gave no result in the wider cell. One of its runs didn't converge, or ran out of time, from either of two starts."]}, "run_times": ["r²SCAN relaxation of the crystal, in VASP (2 atoms): 125 s on 16 vCPUs (AMD EPYC).", "a search of cuts and their faces on the learned potential PET-MAD, 2 runs (14 atoms): 158 to 294 s each on 16 vCPUs (AMD EPYC, Intel Xeon).", "r²SCAN relaxation of a slab, in VASP, 4 runs (14 atoms): 404 to 1,484 s each on 16 vCPUs (AMD EPYC, Intel Xeon).", "r²SCAN trial of moments, in VASP (14 atoms): 1,244 s on 16 vCPUs (AMD EPYC).", "r²SCAN relaxation of a slab, from a shake, in VASP (14 atoms): 2,092 s on 16 vCPUs (AMD EPYC).", "r²SCAN single point of the closed cell, in VASP, 2 runs (14 atoms): 72 to 194 s each on 16 vCPUs (AMD EPYC, Intel Xeon).", "r²SCAN single point of a slab, in VASP, 4 runs (14 atoms): 936 to 4,036 s each on 16 vCPUs (AMD EPYC, Intel Xeon).", "r²SCAN single point of a partly opened cut, in VASP, 11 runs (14 atoms): 234 to 952 s each on 16 vCPUs (AMD EPYC).", "PBEsol relaxation of the crystal, in VASP (2 atoms): 15 s on 16 vCPUs (AMD EPYC).", "PBEsol single point of the closed cell, in VASP (14 atoms): 102 s on 16 vCPUs (AMD EPYC).", "PBEsol single point of a slab, in VASP, 2 runs (14 atoms): 170 to 603 s each on 16 vCPUs (AMD EPYC).", "PBEsol single point of a partly opened cut, in VASP (14 atoms): 68 s on 16 vCPUs (AMD EPYC).", "r²SCAN+rVV10 single point of the closed cell, in VASP (14 atoms): 312 s on 16 vCPUs (AMD EPYC).", "r²SCAN+rVV10 single point of a slab, in VASP, 2 runs (14 atoms): 3,625 to 4,210 s each on 16 vCPUs (AMD EPYC).", "r²SCAN+rVV10 single point of a partly opened cut, in VASP (14 atoms): 386 s on 16 vCPUs (AMD EPYC).", "HSE06 single point of the closed cell, in VASP (14 atoms): 406 s on 32 vCPUs (Intel Xeon).", "HSE06 single point of a slab, in VASP (14 atoms): 3,475 s on 32 vCPUs (Intel Xeon).", "a search of faces in a wider cell on the learned potential PET-MAD, 8 runs (28 to 56 atoms): 871 to 5,631 s each on 16 vCPUs (AMD EPYC, Intel Xeon).", "r²SCAN relaxation of a slab, in VASP, 8 runs (56 atoms): 1,137 to 9,538 s each on 32 vCPUs (AMD EPYC, Intel Xeon).", "r²SCAN trial of moments, in VASP, 4 runs (56 atoms): 2,778 to 7,138 s each on 32 vCPUs (AMD EPYC, Intel Xeon).", "r²SCAN relaxation of a slab, from a shake, in VASP (56 atoms): 3,336 s on 32 vCPUs (Intel Xeon).", "r²SCAN single point of a slab, in VASP, 4 runs (56 atoms): 607 to 4,270 s each on 32 vCPUs (AMD EPYC, Intel Xeon).", "PBEsol single point of a slab, in VASP, 2 runs (56 atoms): 869 to 2,991 s each on 32 vCPUs (AMD EPYC, Intel Xeon).", "r²SCAN+rVV10 single point of a slab, in VASP, 2 runs (56 atoms): 3,022 to 4,620 s each on 32 vCPUs (AMD EPYC).", "a single point, in VASP, with no result as it passed its time limit, 2 runs: 36,004 s each on 32 vCPUs (Intel Xeon).", "r²SCAN phonons and stiffness of the unstrained crystal, in VASP (32 atoms): 3,163 s on 32 vCPUs (AMD EPYC)."]}